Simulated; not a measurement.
{"material": "Fm-3m HfN(100) on P-3m1 MgBr₂(0001)", "family": "metals on semiconductors and insulators", "design": {"substrate": "MgBr2", "film": "HfN", "fit": 1}, "method": "One abrupt interface between two stoichiometric slabs in vacuum, at 0 K, with the film strained to the substrate. Indices are on the axes of each space group's standard setting. Each crystal was relaxed beforehand in r²SCAN+rVV10 in VASP. The learned potential PET-MAD ranked its faces and endings, and with D3 chose the arrangement, and but for magnetic metals and some other magnets set the film's thinning and inner displacements and each slab's far face, which DFT holds as they are. r²SCAN+rVV10 in our DFT code (PAW, 480 eV, dipole correction) relaxed up to 6 Å on each side of the interface, and the same atoms of each slab alone, for up to three pairs of endings. The values are those of the pair with the highest work of separation less the cost of its two cuts, which is the potential's less what the bare slabs gain in DFT. Band edges are those of the unstrained bulk crystals in HSE06, plus any spin–orbit shift from r²SCAN in VASP, lined up by the atoms' potentials in each slab's middle, and followed to the interface along any field there.", "check_against_measurements": {"summary": "The barriers were compared with published measurements on 249 pairs, whatever face was measured and with a pair's two barriers related by its measured gap, and were 0.45 eV off for electrons and 0.53 for holes (root mean square), with the largest misses on wide gaps. Their differences between two substrates under one metal beat predicting none, though for electrons only narrowly without the gaps of over 5 eV, but those between two metals on one substrate didn't: they were 0.44 eV off against 0.38, though 70% of those measured at 0.2 eV or more had the right sign. The works were compared with those of 62 pairs, mostly from liquid drops on ceramics or glass and then raised by 28% (the median by which the solid metals' calculated surface energies exceed their liquids' measured surface tensions), and were 0.76 J/m² too high on average, most of all on nitrides, SiC and diamond, and their differences were worse than predicting none (1.04 against 0.54 J/m²). The dipole is unchecked. Where two metals' barriers were calculated to differ by 0.65 eV or more, the measured difference was typically a third of that, so a ranking of metals is the calculation's, and may not hold in real contacts. The 25 electron barriers that were calculated at 0.6 eV or less, with 1.5 eV or more for holes, were 0.5 eV too low on average. About a fifth of the library was added after this comparison: most of its magnets, ordered alloys and semimetals, every crystal of over 24 atoms, and those with Pr, Nd or a noble gas. Eleven electron barriers with those metals, seven of them Cr's, were then 0.77 eV off, or 0.43 without Cr on BN, which was 2.2 eV too low. Three more were stopped unfinished.", "properties": {"electron barrier": {"bar": "missed, with an error in a change of substrate of 0.63 eV, against a bar of 0.40 and 1.31 for predicting no change", "least_change_taken_as_resolved": "0.65 eV"}, "hole barrier": {"bar": "missed, with an error in a change of substrate of 0.80 eV, against a bar of 0.40 and 1.71 for predicting no change", "least_change_taken_as_resolved": "0.8 eV"}}, "failed": {"a barrier's change between two metals on one substrate": "an error of 0.44 eV, against a bar of 0.40 and 0.38 for predicting no change", "work of separation": "an error in a change of 1.04 J/m², against a bar of 0.45 and 0.54 for predicting no change"}}, "known_limit": "Against measurements of liquid metals on crystals with a gap, this method's works of separation did worse than predicting no change. They are those of ideal, clean faces, and can be many times the measured ones, above all on diamond, SiC and nitrides.", "warnings": ["Nothing tests how far the two crystals would react in time, or whether this interface could be grown. Other faces, endings or oxygen contents can give very different values."], "caution": "Some of these results are doubtful; see the notes after them.", "substrate": {"formula": "MgBr2", "space_group": "P-3m1", "lattice_lengths_A": [3.824, 3.824, 6.25], "face": "(0001)", "cells_in_the_ending": 1, "outer_planes_before_relaxing": "Br, Mg at 1.5 Å, Br at 3.0 Å", "on_the_relaxed_bare_face": "each element's outermost atom lies at a depth of 0.0 Å for Br and 1.5 Å for Mg", "hse06_gap_eV": 5.46, "r2scan_rvv10_gap_without_spin_orbit_coupling_eV": 5.14, "spin_orbit_coupling_included": true, "bare_ionisation_energy_eV": 7.87, "bare_electron_affinity_eV": 2.41}, "film": {"formula": "HfN", "space_group": "Fm-3m", "lattice_lengths_A": [4.514, 4.514, 4.514], "face": "(100)", "cells_in_the_ending": 1, "outer_planes_before_relaxing": "HfN, HfN at 2.3 Å", "on_the_relaxed_bare_face": "each element's outermost atom lies at a depth of 0.0 Å for N and 0.2 Å for Hf", "note": "The lattice lengths are the unstrained crystal's, and the bare levels the strained film's.", "bare_work_function_eV": 2.24}, "fit": "6 cells of HfN(100) on 5 of MgBr₂(0001), with [01-1] along [1-100], in 63.3 Å² and 117 atoms; the film is strained by +3.7% and −0.2% in the plane and −0.4% along its normal", "values": {"electron_barrier_eV": -0.16, "hole_barrier_eV": 5.62, "work_of_separation_J_per_m2": 0.4, "shortest_distance_across_A": 3.11, "interface_dipole_eV": -0.0}, "standard_errors": {"electron_barrier_eV": 0.2, "hole_barrier_eV": 0.2, "interface_dipole_eV": 0.2}, "definitions": {"electron_barrier_eV": "The substrate's conduction edge less the Fermi level.", "hole_barrier_eV": "The Fermi level less the substrate's valence edge.", "work_of_separation_J_per_m2": "The energy to part the interface into two relaxed slabs, with the film still strained.", "shortest_distance_across_A": "The shortest distance between an atom of the substrate and one of the film.", "interface_dipole_eV": "How far joining raises the film's levels against the substrate's, from where a common vacuum level puts them.", "standard_errors": "Rough allowances for tied endings, a field in a slab, charge in r²SCAN's bands or a semimetal's gap on the k-mesh. They aren't statistical, and leave out the method's own error."}, "search": ["the learned potential PET-MAD, with D3's dispersion, relaxed 32 placings, and has a work of separation of 0.72 J/m² for this one", "MgBr₂ ends, before relaxing and in one cell of its face, in Br, Mg at 1.5 Å, Br at 3.0 Å", "HfN ends, before relaxing and in one cell of its face, in HfN, HfN at 2.3 Å"], "other_endings": [], "bonding": "shortest distance across 3.11 Å (Hf–Br, the film's atom first); contacts within 1.17 times their covalent radii and 0.7 Å of both atoms' shortest: Hf–Br 7.9 per nm² at 3.11–3.42 Å", "structure": {"cell_A": [[0.0, 6.623, 0.0], [-9.559, -3.311, 0.0], [0.0, 0.0, 43.2]], "symbols": "Br Mg Br Br Mg Br Br Mg Br Br Mg Br Br Mg Br Br Mg Br Br Mg Br Br Mg Br Br Mg Br Br Mg Br Br Mg Br Br Mg Br Br Mg Br Br Mg Br Br Mg Br Hf N Hf N Hf N Hf N Hf N Hf N Hf N Hf N Hf N Hf N Hf N Hf N Hf N Hf N Hf N Hf N Hf N Hf N Hf N Hf N Hf N Hf N Hf N Hf N Hf N Hf N Hf N Hf N Hf N Hf N Hf N Hf N Hf N Hf N Hf N Hf N", "substrate_atoms": 45, "positions_from_the_learned_potential_A": [[-5.73, 1.1, 6.76], [-7.65, 0.0, 8.27], [-7.64, 2.21, 9.76], [-5.74, 1.1, 13.02], [-7.65, 0.0, 14.52], [-7.65, 2.21, 16.02], [-5.77, 1.08, 19.17], [-7.67, -0.02, 20.59], [-7.73, 2.18, 22.17], [-1.91, 1.1, 6.76], [-3.82, 0.0, 8.27], [-3.82, 2.21, 9.76], [-1.91, 1.1, 13.02], [-3.82, 0.0, 14.52], [-3.82, 2.21, 16.02], [-1.91, 1.09, 19.17], [-3.84, -0.02, 20.57], [-3.87, 2.17, 22.13], [-3.82, 4.42, 6.76], [-5.74, 3.31, 8.27], [-5.73, -1.1, 9.76], [-3.82, 4.42, 13.02], [-5.74, 3.31, 14.52], [-5.74, -1.1, 16.02], [-3.82, 4.4, 19.15], [-5.74, 3.3, 20.58], [-5.67, -1.13, 22.17], [-7.65, -2.21, 6.76], [-9.56, -3.31, 8.27], [-9.56, -1.1, 9.76], [-7.65, -2.21, 13.02], [0.0, 0.0, 14.52], [-0.0, 2.21, 16.02], [-7.63, -2.23, 19.17], [-0.0, 6.6, 20.58], [-9.51, -1.13, 22.14], [-9.56, 1.1, 6.76], [-1.91, 3.31, 8.27], [-1.91, 5.52, 9.76], [-0.0, 4.42, 13.02], [-1.91, 3.31, 14.52], [-1.91, 5.52, 16.02], [-0.02, 4.4, 19.16], [-1.92, 3.3, 20.58], [-1.93, 5.49, 22.17], [-6.77, 0.51, 36.25], [-5.18, -1.15, 36.44], [-5.18, -1.15, 34.11], [-6.77, 0.51, 34.13], [-6.78, 0.51, 31.87], [-5.18, -1.15, 31.87], [-5.19, -1.15, 29.61], [-6.77, 0.51, 29.65], [-6.78, 0.5, 27.39], [-5.19, -1.15, 27.34], [-5.2, -1.15, 25.2], [-6.77, 0.5, 25.11], [-6.77, 3.82, 36.25], [-5.18, 2.16, 36.44], [-5.18, 2.16, 34.11], [-6.77, 3.82, 34.13], [-6.78, 3.82, 31.87], [-5.18, 2.16, 31.87], [-5.18, 2.16, 29.61], [-6.77, 3.82, 29.65], [-6.78, 3.82, 27.39], [-5.18, 2.16, 27.35], [-5.15, 2.16, 25.24], [-6.77, 3.81, 25.11], [-0.4, 3.82, 36.25], [-8.36, -1.15, 36.44], [-8.37, -1.15, 34.11], [-0.4, 3.82, 34.13], [-0.4, 3.82, 31.87], [-8.37, -1.15, 31.87], [-8.37, -1.15, 29.61], [-0.4, 3.82, 29.65], [-0.4, 3.83, 27.4], [-8.37, -1.15, 27.35], [-8.39, -1.15, 25.23], [-0.4, 3.82, 25.11], [-0.4, 0.51, 36.25], [-8.36, 2.16, 36.44], [-8.37, 2.16, 34.11], [-0.4, 0.51, 34.13], [-0.4, 0.51, 31.87], [-8.37, 2.16, 31.87], [-8.37, 2.16, 29.61], [-0.4, 0.51, 29.65], [-0.4, 0.49, 27.4], [-8.36, 2.16, 27.34], [-8.34, 2.16, 25.2], [-0.4, 0.5, 25.11], [-3.59, 3.82, 36.25], [-1.99, 2.16, 36.44], [-1.99, 2.16, 34.11], [-3.59, 3.82, 34.13], [-3.59, 3.82, 31.87], [-2.0, 2.16, 31.87], [-2.0, 2.16, 29.61], [-3.59, 3.82, 29.65], [-3.59, 3.83, 27.4], [-1.99, 2.16, 27.36], [-2.0, 2.16, 25.26], [-3.58, 3.82, 25.11], [-3.59, 0.51, 36.25], [-1.99, 5.47, 36.44], [-1.99, 5.47, 34.11], [-3.59, 0.51, 34.13], [-3.59, 0.51, 31.87], [-2.0, 5.47, 31.87], [-2.0, 5.47, 29.61], [-3.59, 0.51, 29.65], [-3.59, 0.49, 27.4], [-1.99, 5.47, 27.34], [-1.99, 5.47, 25.19], [-3.59, 0.5, 25.11]], "relaxed_positions_A": [[-5.73, 1.1, 6.76], [-7.65, 0.0, 8.27], [-7.64, 2.21, 9.76], [-5.74, 1.1, 13.02], [-7.65, 0.0, 14.52], [-7.65, 2.21, 16.02], [-5.76, 1.08, 19.16], [-7.67, -0.02, 20.64], [-7.69, 2.18, 22.16], [-1.91, 1.1, 6.76], [-3.82, 0.0, 8.27], [-3.82, 2.21, 9.76], [-1.91, 1.1, 13.02], [-3.82, 0.0, 14.52], [-3.82, 2.21, 16.02], [-1.92, 1.08, 19.16], [-3.84, -0.02, 20.64], [-3.85, 2.17, 22.14], [-3.82, 4.42, 6.76], [-5.74, 3.31, 8.27], [-5.73, -1.1, 9.76], [-3.82, 4.42, 13.02], [-5.74, 3.31, 14.52], [-5.74, -1.1, 16.02], [-3.82, 4.41, 19.15], [-5.73, 3.29, 20.64], [-5.71, -1.13, 22.16], [-7.65, -2.21, 6.76], [-9.56, -3.31, 8.27], [-9.56, -1.1, 9.76], [-7.65, -2.21, 13.02], [0.0, 0.0, 14.52], [0.0, 2.21, 16.02], [-7.64, -2.23, 19.16], [-0.0, 6.6, 20.64], [-9.54, -1.14, 22.15], [-9.56, 1.1, 6.76], [-1.91, 3.31, 8.27], [-1.91, 5.52, 9.76], [0.0, 4.42, 13.02], [-1.91, 3.31, 14.52], [-1.91, 5.52, 16.02], [-0.02, 4.4, 19.15], [-1.92, 3.29, 20.64], [-1.93, 5.49, 22.17], [-6.77, 0.5, 36.28], [-5.18, -1.15, 36.46], [-5.18, -1.15, 34.13], [-6.77, 0.5, 34.16], [-6.78, 0.5, 31.89], [-5.18, -1.15, 31.89], [-5.18, -1.15, 29.62], [-6.78, 0.5, 29.7], [-6.78, 0.5, 27.45], [-5.19, -1.15, 27.39], [-5.19, -1.15, 25.28], [-6.78, 0.5, 25.15], [-6.77, 3.81, 36.28], [-5.18, 2.16, 36.46], [-5.18, 2.16, 34.13], [-6.77, 3.81, 34.16], [-6.78, 3.82, 31.89], [-5.18, 2.16, 31.89], [-5.18, 2.16, 29.62], [-6.78, 3.81, 29.7], [-6.78, 3.82, 27.45], [-5.18, 2.16, 27.39], [-5.17, 2.16, 25.3], [-6.77, 3.82, 25.15], [-0.4, 3.81, 36.28], [-8.36, -1.15, 36.46], [-8.37, -1.15, 34.13], [-0.4, 3.81, 34.16], [-0.4, 3.82, 31.89], [-8.37, -1.15, 31.89], [-8.37, -1.15, 29.62], [-0.4, 3.81, 29.7], [-0.4, 3.83, 27.45], [-8.37, -1.15, 27.39], [-8.38, -1.15, 25.3], [-0.4, 3.82, 25.15], [-0.4, 0.5, 36.28], [-8.36, 2.16, 36.46], [-8.37, 2.16, 34.13], [-0.4, 0.5, 34.16], [-0.4, 0.5, 31.89], [-8.37, 2.16, 31.89], [-8.37, 2.16, 29.62], [-0.4, 0.51, 29.7], [-0.4, 0.49, 27.45], [-8.36, 2.16, 27.39], [-8.36, 2.16, 25.29], [-0.4, 0.5, 25.15], [-3.58, 3.81, 36.28], [-1.99, 2.16, 36.46], [-1.99, 2.16, 34.13], [-3.59, 3.81, 34.16], [-3.59, 3.82, 31.89], [-2.0, 2.16, 31.89], [-2.0, 2.16, 29.62], [-3.59, 3.81, 29.7], [-3.59, 3.83, 27.46], [-2.0, 2.16, 27.39], [-2.0, 2.16, 25.31], [-3.59, 3.82, 25.15], [-3.58, 0.5, 36.28], [-1.99, 5.47, 36.46], [-1.99, 5.47, 34.13], [-3.59, 0.5, 34.16], [-3.59, 0.5, 31.89], [-2.0, 5.47, 31.89], [-2.0, 5.47, 29.62], [-3.59, 0.51, 29.7], [-3.59, 0.49, 27.46], [-2.0, 5.47, 27.39], [-2.0, 5.47, 25.28], [-3.59, 0.5, 25.15]], "largest_force_eV_per_A": 0.021}, "notes_on_the_results": {"warnings": ["The Fermi level has reached r²SCAN's own conduction band, whose carriers hold it back, so the barriers are less sure. The edges are read just behind the relaxed atoms.", "A negative barrier's size isn't reliable, since the edges were corrected after the charge had settled, and the k-mesh misses the band's extremum. It means that there is little or no barrier, and that the other is about the gap."]}, "run_times": ["structure search with the learned potential PET-MAD and D3 (117 atoms): 152 s on 16 vCPUs (AMD EPYC).", "r²SCAN+rVV10 potentials and edges of a bulk crystal in our DFT code (3 atoms): 4 s on 16 vCPUs (AMD EPYC).", "HSE06 band edges of a bulk crystal in our DFT code (3 atoms): 5 s on 16 vCPUs (AMD EPYC).", "r²SCAN+rVV10 relaxation of a slab in our DFT code, 3 runs (45 to 117 atoms): 37 to 478 s each on 16 vCPUs (Intel Xeon).", "r²SCAN+rVV10 single point of a slab in our DFT code, 3 runs (45 to 117 atoms): 88 to 519 s each on 16 vCPUs (Intel Xeon)."]}